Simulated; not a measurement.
{"formula": "Cm2ReO5", "space_group": "I4/m", "property": "effective masses", "method": {"name": "r²SCAN without spin–orbit coupling or phonons, as the bare bands' conductivity masses, averaged over each edge's carriers at 300 K", "program": "The DFT code and BoltzTraP2 26.3.1"}, "notes": ["A carrier's mass is the harmonic mean over directions.", "The distance to the next band is the least at one k-point, among the states within 0.1 eV of the edge.", "The masses are averaged over magnetic domains.", "The moments are held in their order, which a real crystal may have lost at 300 K. Another order, even of nearly the same energy, can halve or double a heavy mass.", "In reality an actinide's 5f bands are much changed by spin–orbit coupling and by correlation, which are left out, so the figures for any edge that is made of them are only a rough guide.", "Coordinates of k are in the reciprocal axes of the conventional cell.", "The remaining notes are on the crystal's structure and ground state.", "Nearly all the compounds of Cm from which the hull is built are copies of like elements' compounds, so a missing competing phase is likelier than usual.", "The gap in r²SCAN is typically 20 to 30% too narrow, by our tests.", "With spin–orbit coupling a gap in r²SCAN is usually too narrow, so it needn't be nearer the real one than the gap without.", "r²SCAN can choose the wrong magnetic order, or give one to a crystal that really has none."], "caution": "Some of these results are doubtful; see the notes after them.", "values": {"electron_mass_mₑ": 2.3, "electron_masses_by_direction_mₑ": {"in the ab plane": 2.0, "along c": 3.1}, "electron_density_of_states_mass_mₑ": 3.1, "effective_density_of_conduction_states_at_300_K_per_cm3": 1.4e+20, "conduction_bottom_at": "Γ", "distance_to_the_next_conduction_band_of_its_spin_eV": 0.18, "hole_mass_mₑ": 4.3, "hole_masses_by_direction_mₑ": {"in the ab plane": 12, "along c": 1.9}, "hole_density_of_states_mass_mₑ": 11, "effective_density_of_valence_states_at_300_K_per_cm3": 9.7e+20, "valence_top_at": "near k = (0.46, 0.47, 0.42)", "distance_to_the_next_valence_band_of_its_spin_eV": 0.0}, "structure": {"cell": {"a": 8.783, "c": 5.874}, "sites": [["Cm", "8h", 0.1059, 0.3204, 0], ["Re", "4e", 0, 0, 0.3101], ["O", "4d", 0, 0.5, 0.25], ["O", "16i", 0.096, 0.809, 0.2423]], "relaxed_in": "r²SCAN", "starting_structure": "a guess, made by putting other elements into another crystal's structure, with its cell estimated from like compounds, by learned potentials and a fit to DFT's volumes"}, "ground_state": {"method": "r²SCAN", "program": "dft", "energy_above_hull_meV_per_atom": 7, "magnetic_order": "antiferromagnetic"}, "notes_on_the_results": {"notes": ["HSE06 puts the conduction bottom near k = (0.5, 0.5, 0.5), so the electrons' masses may differ from these.", "The gap of these bands, 1.25 eV, is well under HSE06's, 2.08, so their edges may be other states than the real ones, or have other shapes.", "The remaining notes are on the crystal's structure and ground state.", "The crystal lies 7 meV per atom above another structure of this formula, one built by analogy with a form of Sm₂ReO₅, in space group P4/n."], "on_the_method": {"known_error": "We have no test on magnets or on bands as narrow as its holes', whose masses depend strongly on the functional, and whose real carriers often hop as small polarons."}}, "run_times": {"this_property": ["r²SCAN single point with band energies, 6 runs (16 atoms, 180 k-points, spin-polarised): from 42 s (bands at 1 k-point) to 4.7 min (bands at 320 k-points) on 16 vCPUs (Intel Xeon), summing to 15 min.", "BoltzTraP2, band interpolation and Boltzmann transport (16 atoms, 10 bands, 587 irreducible k-points): 7 s on 4 vCPUs (AMD EPYC).", "Together these used 4.0 vCPU-hours."]}}